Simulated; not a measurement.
{"property": "local vibrational modes of a defect", "host": "β-Si₃N₄", "formula": "Si3N4", "defect": "C on a site of Si paired with P on a site of Si", "symbol": "C_Si–P_Si", "charge": "-3", "space_group_of_the_host": "P6_3/m", "series": ["Local modes of P on a site of Si paired with another defect, in β-Si₃N₄", "Local modes of C_Si–P_Si in β-Si₃N₄, by charge", "Local modes of C_Si–P_Si(-3) across hosts"], "method": "Every value is calculated by DFT, and not measured, in the plane-wave PAW program VASP 6.6.1, and is in the meta-GGA r²SCAN unless it's under another method's name. The cell has 84 sites, on the lattice of r²SCAN in our DFT code, with one mean-value k-point, a cutoff of 500 eV and the PAW files C_GW_new, N_GW_new, P_GW and Si. Its charge has a uniform background, and its forces no correction for that. Each run began with a rough one in PBEsol, from neutral atoms, whose mismatch in charge can set off a BRMIX warning there. The form and spin that it starts from were the lowest at this charge in HSE06, in a search of many sites, shapes and spins in our DFT code, on an earlier build, in which this charge is stable for some Fermi levels. That leaves out states whose carrier spreads into the host's bands. Such a search misses a lower form in about 4% of cases. r²SCAN relaxed that start, and moved each light atom (P#2 and C#1) by ±0.02 Å along three axes. The other force constants began as the perfect supercell's in r²SCAN, with guessed springs for new bonds. Those that a local mode needs were then calculated, by further moves along it, until at least 95% of it lay along calculated moves. That analysis is by our own code. To compare methods, the screened hybrid HSE06 and the GGAs PBEsol and RPBE were each set to relax the defect in that cell, and to move it there along the highest of those modes, up to three (only the highest of a degenerate set), allowing for a small change in their shape. All keep that one lattice. Each method's own would change its values. There is no dispersion term, spin–orbit coupling, temperature or zero-point expansion of the lattice.", "lab_check": "For modes of heavier atoms, r²SCAN passed a check against 45 measured lines in semiconductors, with none in an oxide. It found no mode for one. Its harmonic values of the rest were 2.0% off on average and 9% at worst, and its changes between defects in one host were 8% off, with the right sign in 269 of the 270 that were over 3%. HSE06 was about 2% off, and PBEsol and RPBE 3 to 4% too low. Over both H and heavier atoms, 45 isotope shifts were 4.6% off. Most of the measured lines were read in abstracts, reviews and tables, and no mode in a gap of the host's bands was among them.", "known_error": "In 95 defects in oxides, nitrides and other crystals with wide gaps, a cell of about twice this size changed local modes by 0.5% on average and 2.6% at most, but for one that relaxed otherwise. A 2×2×2 k-mesh changed those of about 120 defects by 0.2% on average and 3% at most. Harder PAW files at 950 eV changed 115 defects' modes by 0.5% on average and 7% at most. Moving every atom changed three defects' by at most 0.2%. A mode near a band's edge can count as local in one cell and not in another, and one can be missed if it's weakly localised, above all in a gap, or if it lies mostly on a displaced neighbour. Under 1,000 cm⁻¹ HSE06's values, which come from its forces, are now and then rough. ", "definitions": "A local mode here lies outside the perfect crystal's phonon bands (over 1% above their top, or in a gap and 2.5% clear of them), and has at least 30% of its kinetic energy on the light atoms and their neighbours. The defect's other atoms may have modes of their own, which are given apart, and only where they were calculated and lie over 2% above the bands. The point group is that of the atoms within about 3 Å of the defect, to 0.05 Å. Modes that it makes degenerate are given as one, at their mean, since the cell's shape and its k-points can split them, and can lower the point group too. Wavenumbers are harmonic unless they're called anharmonic, and are for each element's commonest isotope. Whether a mode shows in infrared absorption or Raman scattering isn't calculated. A light atom's force constants and own wavenumbers are with every other atom held, along its three principal axes, and aren't lines of a spectrum. Its quartiles are those of the wavenumbers among which its kinetic energy along that axis is shared once all atoms move. Inside the host's bands these are rough, since they rest mostly on the perfect crystal's force constants, and are no sharp lines. A small v is a vacancy.", "notes": ["The calculated moves show that the defect has a further mode above the host's bands. It has no value here, as it lies mostly on other atoms, or wasn't calculated in full.", "It may have further local modes, whose calculation didn't settle."], "structure_in_r²SCAN": {"shape": "One C lies between the sites, with 2 N at 1.50 to 1.54 Å, 1 P at 1.79 Å and 1 Si at 1.90 Å. One P lies 0.93 Å from a 4-fold site of Si, with 3 N at 1.53 to 1.71 Å and 1 C at 1.79 Å. A 4-fold site of Si is empty, 1.34 Å from the C and 2.10 Å from the P. Those two atoms are 1.79 Å apart.", "point_group": "C1", "atoms_Å": {"C#1": "0.000 0.000 0.000", "P#2": "0.774 0.369 -1.575", "N#3": "0.839 -1.078 0.622", "N#4": "2.125 0.976 -1.201", "N#5": "-0.443 1.381 0.511", "N#6": "0.789 -1.139 -2.306", "N#7": "-0.478 1.288 -2.298", "Si#8": "-0.763 -1.694 0.421", "Si#9": "-1.290 1.763 1.959", "Si#10": "-1.389 1.805 -0.893", "N#11": "-1.780 -1.641 -1.062"}, "largest_force_left_eV/Å": 0.002}, "electrons_in_r²SCAN": {"net_spin_μB": 0, "least_gap_within_one_spin_at_the_k_point_eV": 3.49, "energies_of_other_net_spins_above_it_unrelaxed_eV": {"2 μB": 3.41}}, "top_of_the_host's_phonon_bands_in_r²SCAN": "1121 cm⁻¹, from the force constants of a perfect cell of 168 sites. Those lack the long-range field of the longest longitudinal optical waves, which may lie higher, or in a gap. Without that field a gap among the optical bands can also close, and a mode in it then isn't listed.", "local_modes": [{"r²SCAN_wavenumber_cm⁻¹": 1405, "degeneracy": 1, "lies": "25% above the host's phonon bands", "motion": "It mainly stretches N#4–P#2.", "shares_of_its_kinetic_energy": {"N#4": 0.79, "P#2": 0.13}, "moves_for_a_longest_of_1": {"C#1": "-0.05 -0.03 -0.02", "P#2": "-0.24 -0.12 -0.05", "N#4": "0.83 0.52 0.17"}, "changes_of_bonds_with_those_moves": {"P#2–N#4": 1.26, "P#2–N#6": -0.11, "P#2–N#7": -0.11}, "isotopes_in_r²SCAN": [{"change": "¹⁵N in place of ¹⁴N at N#4", "wavenumber_cm⁻¹": 1367, "shift_cm⁻¹": -37.3}], "by_method_cm⁻¹": {"r²SCAN": 1405, "HSE06": 1407, "PBEsol": 1365, "RPBE": 1373}, "methods'_range_as_%_of_their_mean": 3.1}, {"r²SCAN_wavenumber_cm⁻¹": 817, "degeneracy": 1, "lies": "in the gap between the host's phonon bands, from 735 to 854 cm⁻¹", "shares_of_its_kinetic_energy": {"N#7": 0.13, "C#1": 0.1, "N#11": 0.05, "N#5": 0.04, "Si#10": 0.03, "Si#9": 0.02}, "moves_for_a_longest_of_1": {"C#1": "0.04 0.12 0.98", "P#2": "-0.04 0.11 -0.17", "N#3": "0.23 -0.09 -0.17", "N#4": "0.02 0.04 -0.05", "N#5": "-0.32 0.18 0.44", "N#6": "0.10 -0.15 -0.18", "N#7": "0.83 -0.49 -0.27", "Si#8": "0.08 -0.22 0.00", "Si#9": "0.17 -0.07 -0.24", "Si#10": "-0.23 0.13 0.17", "N#11": "-0.37 0.00 -0.53"}, "changes_of_bonds_with_those_moves": {"P#2–N#6": 0.24, "P#2–N#7": -0.91, "C#1–P#2": 0.97, "C#1–N#3": -0.22}, "isotopes_in_r²SCAN": [{"change": "¹³C in place of ¹²C at C#1", "wavenumber_cm⁻¹": 813, "shift_cm⁻¹": -3.4}, {"change": "¹⁵N in place of ¹⁴N at N#7", "wavenumber_cm⁻¹": 815, "shift_cm⁻¹": -1.9}], "by_method_cm⁻¹": {"r²SCAN": 817, "HSE06": 821, "PBEsol": 807, "RPBE": 810}, "methods'_range_as_%_of_their_mean": 1.7}, {"r²SCAN_wavenumber_cm⁻¹": 812, "degeneracy": 1, "lies": "in the gap between the host's phonon bands, from 735 to 854 cm⁻¹", "shares_of_its_kinetic_energy": {"N#5": 0.15, "C#1": 0.14, "N#3": 0.13, "Si#8": 0.13, "Si#10": 0.04, "N#7": 0.04, "P#2": 0.02}, "moves_for_a_longest_of_1": {"C#1": "0.28 0.78 0.56", "P#2": "0.18 -0.09 -0.14", "N#3": "0.30 0.85 -0.08", "N#4": "0.01 0.06 0.11", "N#5": "0.23 -0.58 0.74", "N#6": "-0.20 -0.05 0.02", "N#7": "-0.42 0.21 -0.10", "Si#8": "-0.50 -0.35 -0.15", "Si#9": "0.10 0.01 -0.17", "Si#10": "-0.11 0.13 -0.31", "N#11": "0.22 -0.04 0.23"}, "changes_of_bonds_with_those_moves": {"P#2–N#6": -0.11, "P#2–N#7": 0.58, "C#1–P#2": 0.39, "C#1–N#3": -0.31, "C#1–N#5": -1.15, "C#1–Si#8": 1.16}, "isotopes_in_r²SCAN": [{"change": "¹³C in place of ¹²C at C#1", "wavenumber_cm⁻¹": 806, "shift_cm⁻¹": -6.3}], "by_method_cm⁻¹": {"r²SCAN": 812, "HSE06": 826, "PBEsol": 797, "RPBE": 801}, "methods'_range_as_%_of_their_mean": 3.6}, {"r²SCAN_wavenumber_cm⁻¹": 771, "degeneracy": 1, "lies": "in the gap between the host's phonon bands, from 735 to 854 cm⁻¹, but so near them that the longest longitudinal optical waves, which the cell lacks, may reach it", "shares_of_its_kinetic_energy": {"N#5": 0.31, "C#1": 0.12, "Si#10": 0.09, "Si#9": 0.08, "N#11": 0.07, "P#2": 0.05, "N#6": 0.04}, "moves_for_a_longest_of_1": {"C#1": "0.57 0.30 0.16", "P#2": "-0.25 -0.10 -0.07", "N#3": "-0.13 0.07 -0.05", "N#4": "-0.03 -0.09 0.11", "N#5": "-0.87 0.47 -0.12", "N#6": "-0.31 -0.20 -0.08", "N#7": "0.06 -0.01 0.09", "Si#8": "-0.06 -0.05 -0.06", "Si#9": "0.22 -0.16 -0.22", "Si#10": "0.27 -0.12 0.23", "N#11": "0.20 -0.14 0.41"}, "changes_of_bonds_with_those_moves": {"P#2–N#4": 0.24, "P#2–N#7": -0.24, "C#1–P#2": -0.24, "C#1–N#3": -0.31, "C#1–N#5": 0.48, "C#1–Si#8": 0.52}, "isotopes_in_r²SCAN": [{"change": "¹³C in place of ¹²C at C#1", "wavenumber_cm⁻¹": 768, "shift_cm⁻¹": -3.2}, {"change": "¹⁵N in place of ¹⁴N at N#5", "wavenumber_cm⁻¹": 765, "shift_cm⁻¹": -6.5}]}, {"r²SCAN_wavenumber_cm⁻¹": 759, "degeneracy": 1, "lies": "in the gap between the host's phonon bands, from 735 to 854 cm⁻¹, but so near them that the longest longitudinal optical waves, which the cell lacks, may reach it", "shares_of_its_kinetic_energy": {"N#3": 0.23, "Si#8": 0.13, "C#1": 0.1, "N#5": 0.09, "N#11": 0.04, "Si#10": 0.03, "P#2": 0.02}, "moves_for_a_longest_of_1": {"C#1": "-0.06 -0.64 -0.33", "P#2": "0.06 0.12 0.16", "N#3": "0.49 0.87 -0.08", "N#4": "0.05 0.04 -0.07", "N#5": "-0.28 0.47 -0.28", "N#6": "0.13 0.12 -0.03", "N#7": "0.14 -0.15 0.01", "Si#8": "-0.48 -0.23 -0.02", "Si#9": "0.04 -0.02 0.06", "Si#10": "0.15 -0.05 0.19", "N#11": "-0.08 0.30 -0.27"}, "changes_of_bonds_with_those_moves": {"P#2–N#7": -0.15, "C#1–P#2": -0.22, "C#1–N#3": -0.68, "C#1–N#5": 1.08, "C#1–Si#8": -0.13}, "isotopes_in_r²SCAN": [{"change": "¹³C in place of ¹²C at C#1", "wavenumber_cm⁻¹": 755, "shift_cm⁻¹": -3.9}]}], "light_atoms_in_r²SCAN": [{"atom": "P#2", "neighbours_Å": {"N#4": 1.527, "N#6": 1.677, "N#7": 1.713, "C#1": 1.794}, "principal_axes": [{"axis": "-0.87 -0.43 -0.23", "force_constant_eV/Å²": 69.0, "own_wavenumber_cm⁻¹": 778, "quartiles_cm⁻¹": [350, 720, 880]}, {"axis": "-0.49 0.78 0.38", "force_constant_eV/Å²": 41.0, "own_wavenumber_cm⁻¹": 600, "quartiles_cm⁻¹": [400, 570, 680]}, {"axis": "-0.02 -0.45 0.90", "force_constant_eV/Å²": 28.8, "own_wavenumber_cm⁻¹": 503, "quartiles_cm⁻¹": [280, 410, 570]}]}, {"atom": "C#1", "neighbours_Å": {"N#3": 1.501, "N#5": 1.538, "P#2": 1.794, "Si#8": 1.905}, "principal_axes": [{"axis": "-0.13 -0.47 0.87", "force_constant_eV/Å²": 33.1, "own_wavenumber_cm⁻¹": 866, "quartiles_cm⁻¹": [820, 840, 1010]}, {"axis": "0.26 0.83 0.49", "force_constant_eV/Å²": 26.9, "own_wavenumber_cm⁻¹": 780, "quartiles_cm⁻¹": [690, 810, 880]}, {"axis": "0.96 -0.29 -0.01", "force_constant_eV/Å²": 20.6, "own_wavenumber_cm⁻¹": 684, "quartiles_cm⁻¹": [570, 700, 740]}]}], "bonds_by_method_Å": {"P#2–N#4": {"r²SCAN": 1.527, "HSE06": 1.527, "PBEsol": 1.54, "RPBE": 1.54}, "mean from C#1 to N#3 and N#5": {"r²SCAN": 1.519, "HSE06": 1.508, "PBEsol": 1.502, "RPBE": 1.515}}, "host_crystal": {"primitive_cell_Å": ["0.0000 0.0000 -2.9061", "3.8027 -6.5865 0.0000", "-7.6055 0.0000 0.0000"], "supercell_matrices": {"84 sites": [[2, 1, 0], [2, -1, -1], [-2, 0, -1]]}}, "run_times": ["r²SCAN relaxation, force constants and local modes, in VASP, in the small cell (84 atoms): 3,876 s on 16 vCPUs (Intel Xeon).", "HSE06 relaxation and displacements, in VASP, in the small cell (84 atoms): 1,667 s on 16 vCPUs (Intel Xeon).", "PBEsol relaxation and displacements, in VASP, in the small cell (84 atoms): 382 s on 16 vCPUs (AMD EPYC).", "RPBE relaxation and displacements, in VASP, in the small cell (84 atoms): 427 s on 16 vCPUs (AMD EPYC).", "r²SCAN single point at another spin, in VASP, in the small cell (84 atoms): 116 s on 16 vCPUs (AMD EPYC)."]}